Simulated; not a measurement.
{"formula": "Ba2MoN3", "space_group": "P-1", "property": "effective masses", "method": {"name": "r²SCAN without spin–orbit coupling or phonons, as the bare bands' conductivity masses, averaged over each edge's carriers at 300 K", "program": "The DFT code and BoltzTraP2 26.3.1"}, "notes": ["A carrier's mass is the harmonic mean over directions.", "The distance to the next band is the least at one k-point, among the states within 0.1 eV of the edge.", "Coordinates of k are in the reciprocal axes of the conventional cell."], "caution": "Some of these results are doubtful; see the notes after them.", "values": {"electron_mass_mₑ": 0.77, "electron_masses_by_direction_mₑ": {"at 16° from [011]": 0.71, "at 25° from [11−1]": 0.77, "at 13° from [1−11]": 0.86}, "electron_density_of_states_mass_mₑ": 1.2, "effective_density_of_conduction_states_at_300_K_per_cm3": 3.4e+19, "conduction_bottom_at": "near k = (0.02, −0.32, 0.19)", "distance_to_the_next_conduction_band_eV": 0.53, "hole_mass_mₑ": 4.7, "hole_masses_by_direction_mₑ": {"at 19° from the normal to the ab plane": 3.0, "at 6° from a": 6.1, "at 26° from [1−1−1]": 7.6}, "hole_density_of_states_mass_mₑ": 6.4, "effective_density_of_valence_states_at_300_K_per_cm3": 4e+20, "valence_top_at": "near k = (0.06, 0.27, −0.12)", "distance_to_the_next_valence_band_eV": 1.49}, "structure": {"cell": {"a": 6.201, "b": 6.446, "c": 7.196, "alpha": 72.34, "beta": 67.64, "gamma": 63.36}, "sites": [["Ba", "2i", 0.0799, 0.1911, 0.1804], ["Ba", "2i", 0.3411, 0.5666, 0.2958], ["Mo", "2i", 0.3571, 0.059, 0.6864], ["N", "2i", 0.1148, 0.3506, 0.7446], ["N", "2i", 0.3165, 0.9107, 0.4967], ["N", "2i", 0.4142, 0.8374, 0.9082]], "relaxed_in": "r²SCAN", "starting_structure": "a guess, made by putting other elements into a known structure and scaling its cell"}, "ground_state": {"method": "r²SCAN", "program": "dft", "energy_above_hull_meV_per_atom": 0, "magnetic_order": "none"}, "notes_on_the_results": {"notes": ["The gap of these bands, 0.75 eV, is well under HSE06's with spin–orbit coupling, 1.35, so their edges may be other states than the real ones, or have other shapes.", "The remaining notes are on the crystal's structure and ground state.", "At its size, the gap in r²SCAN is typically 20 to 40% too narrow, by our tests, and can be under half the real one."], "on_the_method": {"known_error": "We have no test on bands as narrow as its holes', whose masses depend strongly on the functional, and whose real carriers often hop as small polarons."}}, "run_times": {"this_property": ["r²SCAN single point with band energies, 5 runs (12 atoms, 100 k-points): from 11 s (bands at 123 k-points) to 14 s (bands at 320 k-points) on 16 vCPUs (AMD EPYC), summing to 65 s.", "r²SCAN single point with band energies (12 atoms, 100 k-points, bands at 2 k-points): 22 s on 4 vCPUs (Intel Xeon).", "BoltzTraP2, band interpolation and Boltzmann transport (12 atoms, 3 bands, 614 irreducible k-points): 8 s on 4 vCPUs (AMD EPYC).", "Together these used 19 vCPU-minutes."]}}